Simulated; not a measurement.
{"property": "segregation of a dopant, solute or vacancy to a planar fault", "host": "ZnS", "host_structure": "zinc-blende", "fault": "intrinsic stacking fault on (1 1 1)", "guest": "Te on a site of S, neutral", "series": ["Guests on sites of S at the intrinsic stacking fault on (1 1 1) in zinc-blende ZnS"], "definition": "A segregation energy is that of the cell with the guest at a site, less that with it at the reference, 12.1 Å from the fault's middle. A negative one means that the fault binds the guest. The record is for this charge alone, which needn't be the stable one.", "method": "r²SCAN, with plane waves and PAW, in a fixed periodic cell of 192 sites, in which the faults lie 25 Å apart and the guest 13.2 Å from its images. The learned potential PET-MAD, which knows no charge, relaxed 24 starts, with the guest or its neighbours pushed off each site. r²SCAN relaxed every atom, from each ideal site, shaken and without symmetry. The plane waves faded out smoothly about a cutoff of 360 eV, with Gaussian smearing of 0.01 eV, and energies are taken to zero width. The k-mesh was 2×2×1, shifted off Γ. The DFT code's search for lower electronic states ran on each final structure, and included magnetic ones. HSE06 and PBEsol repeated the main sites as single points on r²SCAN's structures, at 300 and 300 eV. The structures were scaled by 0.994 for PBEsol, which brings the pure host to that functional's own volume. There is no spin–orbit coupling, and no vibration or temperature. Neighbours are listed out to 2.85 Å, or to 1.22 times the nearest one's distance if that is more.", "known_errors": "No segregation energy has been checked against a measurement. Wider or longer cells moved ten guests' energies by 0.003 eV (3%) on average, and at most by 0.019. A search with about three times the starts, and harder shakes, changed one of 32 cases drawn at random by over 0.01 eV: an interstitial H, by 0.08. None of those guests had a lone pair.", "segregation_energy_on_the_site_nearest_the_fault's_middle_eV": {"r2SCAN": -0.003, "HSE06": 0.002, "PBEsol": -0.007}, "agreement": "Every method is within 0.01 of zero.", "lowest_site_near_the_fault": {"height_ang": 2.73, "segregation_energy_eV": {"r2SCAN": -0.005, "HSE06": -0.001, "PBEsol": -0.007}}, "sites": [{"height_ang": -0.39, "segregation_energy_eV": {"r2SCAN": -0.003, "HSE06": 0.002, "PBEsol": -0.007}, "r2SCAN": {"without_the_guest": {"stacking": "hexagonal", "neighbours_ang": "4 Zn at 2.337", "bader_charge_e": -0.98}, "neighbours_ang": "4 Zn at 2.559", "move_off_the_site_ang": 0.02, "bader_charge_e": -0.63, "gap_on_a_mesh_that_misses_the_band_edges_eV": 3.22}}, {"height_ang": 2.73, "segregation_energy_eV": {"r2SCAN": -0.005, "HSE06": -0.001, "PBEsol": -0.007}, "r2SCAN": {"without_the_guest": {"stacking": "hexagonal", "neighbours_ang": "4 Zn at 2.335", "bader_charge_e": -0.97}, "neighbours_ang": "3 Zn at 2.556, 1 Zn at 2.563", "move_off_the_site_ang": 0.0, "bader_charge_e": -0.62, "gap_on_a_mesh_that_misses_the_band_edges_eV": 3.22}}, {"height_ang": -3.51, "segregation_energy_eV": {"r2SCAN": 0.002}, "r2SCAN": {"without_the_guest": {"stacking": "cubic", "neighbours_ang": "4 Zn at 2.336", "bader_charge_e": -0.97}, "neighbours_ang": "4 Zn at 2.557", "move_off_the_site_ang": 0.01, "bader_charge_e": -0.62, "gap_on_a_mesh_that_misses_the_band_edges_eV": 3.24}}, {"height_ang": 5.84, "segregation_energy_eV": {"r2SCAN": -0.001}, "r2SCAN": {"without_the_guest": {"stacking": "cubic", "neighbours_ang": "4 Zn at 2.334", "bader_charge_e": -0.97}, "neighbours_ang": "3 Zn at 2.555, 1 Zn at 2.559", "move_off_the_site_ang": 0.0, "bader_charge_e": -0.62, "gap_on_a_mesh_that_misses_the_band_edges_eV": 3.24}}, {"height_ang": -9.74, "segregation_energy_eV": {"r2SCAN": 0.0}, "r2SCAN": {"without_the_guest": {"stacking": "cubic", "neighbours_ang": "4 Zn at 2.334", "bader_charge_e": -0.97}, "neighbours_ang": "4 Zn at 2.556", "move_off_the_site_ang": 0.0, "bader_charge_e": -0.62, "gap_on_a_mesh_that_misses_the_band_edges_eV": 3.25}}, {"height_ang": 12.07, "role": "the reference", "stands_at_eV": 0.0, "r2SCAN": {"without_the_guest": {"stacking": "cubic", "neighbours_ang": "4 Zn at 2.334", "bader_charge_e": -0.97}, "neighbours_ang": "4 Zn at 2.556", "move_off_the_site_ang": 0.0, "bader_charge_e": -0.62, "gap_on_a_mesh_that_misses_the_band_edges_eV": 3.25}}], "change_in_the_fault's_energy_for_each_percent_of_those_sites_mJ_per_m2": {"about": "It's an estimate for dilute guests spread at random, with no segregation. One part sums the energies on the 4 atomic planes of S nearest the fault, and is uncertain by about 0.3, from the reference alone. The other is from the fault's own stress, as each per cent changes the lattice by +0.133%, taken as alike along all axes.", "r2SCAN": 0.2, "its_parts": {"from_the_sites": -0.1, "from_the_lattice": 0.3}}, "relaxation_volume_at_the_reference_from_the_cell's_pressure_r2SCAN_ang3": 15.7, "clean_fault_r2SCAN": {"energy_mJ_per_m2": 12.4, "expansion_along_the_normal_ang": 0.019, "volume_for_each_site_ang3": 19.59}, "perfect_crystal_r2SCAN": {"space_group": "F-43m (216)", "unstrained_cell_to_which_the_indices_refer": {"a_ang": 5.39, "b_ang": 5.39, "c_ang": 5.39, "alpha": 90.0, "beta": 90.0, "gamma": 90.0}, "bulk_modulus_at_fixed_shape_and_sites_GPa": 79, "unstrained_gap_eV": 2.71}, "structures_r2SCAN": {"about": "The atoms are those nearest the guest, in Å from it, with z along the fault's normal.", "cell_ang": [[11.435, -6.602, 0.0], [0.0, 13.203, 0.0], [0.0, 0.0, 24.915]], "at_a_height_of_-0.39_ang": ["Te 0.000 0.000 0.000", "Zn -2.082 1.202 0.875", "Zn 2.081 1.203 0.876", "Zn -0.001 -2.405 0.875", "Zn -0.001 0.001 -2.562", "S 3.873 0.006 0.014", "S 1.932 -3.358 0.013", "S 1.942 3.354 0.014", "S -1.933 -3.358 0.013", "S -3.875 0.006 0.013", "S -1.943 3.353 0.013", "S 1.939 1.121 -3.174", "S -0.001 -2.239 -3.174", "S -1.941 1.121 -3.174", "Zn -0.001 0.001 3.892", "S -0.001 -2.236 3.193", "S 1.937 1.119 3.193", "S -1.938 1.119 3.192"], "at_the_reference": ["Te 0.000 0.000 0.000", "Zn -2.084 -1.203 0.859", "Zn 0.000 2.406 0.858", "Zn 2.084 -1.203 0.858", "Zn 0.000 0.000 -2.559", "S 1.935 3.356 0.001", "S 3.874 -0.002 0.001", "S -1.939 -3.354 0.001", "S 1.939 -3.354 0.001", "S -3.874 -0.002 0.001", "S -1.935 3.356 0.001", "S 1.940 1.120 -3.170", "S 0.000 -2.240 -3.170", "S -1.940 1.120 -3.170", "S -1.940 -1.120 3.176", "S 0.000 2.240 3.176", "S 1.940 -1.120 3.176"]}, "run_times": ["r²SCAN relaxation of the perfect crystal, in the DFT code (2 atoms): 7 s on 8 vCPUs (AMD EPYC).", "r²SCAN relaxation of a fault, with single points of it and of the perfect crystal, in the DFT code (16 atoms): 29 s on 16 vCPUs (AMD EPYC).", "a search of a guest's sites and forms on the learned potential PET-MAD (192 atoms): 91 s on 16 vCPUs (Intel Xeon).", "r²SCAN runs of the wide cell without a guest, in the DFT code, 2 runs (192 atoms): 25 to 81 s each on 16 vCPUs (AMD EPYC, AMD EPYC 9755).", "r²SCAN relaxation and single point of a guest at one site, in the DFT code, 6 runs (192 atoms): 441 to 511 s each on 16 vCPUs (AMD EPYC 9755).", "HSE06 single points on r²SCAN's structures, in the DFT code (192 atoms): 50 s on one H100.", "PBEsol search for the perfect crystal's volume, in the DFT code (2 atoms): 4 s on 8 vCPUs (AMD EPYC).", "PBEsol single points on r²SCAN's structures, in the DFT code, 3 runs (192 atoms): 167 to 212 s each on 16 vCPUs (AMD EPYC 9755, Intel Xeon 6975P-C)."]}